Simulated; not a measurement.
{"material": "amorphous As₄₂Ga₈Se₃₉.₅Te₁₀.₅", "family": "chalcogenide glasses", "design": {"Ge": 0, "As": 42, "Sb": 0, "Si": 0, "Ga": 8, "chalcogens": {"Se": 79, "Te": 21}}, "nominal_atomic_percent": {"As": 42, "Ga": 8, "Se": 39.5, "Te": 10.5}, "method": "One small cell of this glass, which a learned potential quenched from the melt. r²SCAN-D3 in the DFT code relaxed the atoms without spin, in a cell whose volume the potential had set, and HSE06 was run on the result. A gap lies between a cell's highest filled and lowest empty levels at Γ. The gap without tail states leaves about four orbitals per hundred atoms out of each band. The formation energy is from the elements' crystals, with no correction. The quench is many orders of magnitude faster than any real melt's, and the glass has no hydrogen or pores, so a deposited film may be denser or lighter. This composition may crystallise or unmix when it is really melted. In tests r²SCAN-D3 lowered the potential's resting cells by 20 to 75 meV/atom, so the potential's structures are approximate.", "check_against_measurements": "None of these values has been checked against measurements.", "atoms_in_the_cell": {"As": 34, "Ga": 6, "Se": 32, "Te": 8}, "shows_crystalline_order": false, "formation_energy_ev_per_atom": -0.079, "r2scan_gap_ev": 0.735, "r2scan_gap_without_tail_states_ev": 1.45, "hse06_gap_ev": 1.142, "hse06_gap_without_tail_states_ev": 1.918, "relaxation": {"converged": true, "steps": 29, "energy_change_ev": -2.284, "largest_force_left_ev_per_angstrom": 0.054}, "structure_from_the_learned_potential": {"cubic_cell_side_angstrom": 13.325, "positions_angstrom": {"As": [[5.719, 9.039, 3.109], [1.632, 4.949, 11.478], [4.873, 11.374, 3.603], [1.471, 2.594, 12.292], [2.92, 4.361, 5.224], [2.897, 11.143, 11.207], [5.74, 5.093, 1.915], [1.386, 6.652, 7.995], [10.033, 9.31, 11.042], [6.144, 11.024, 6.848], [9.01, 9.653, 3.56], [0.021, 7.09, 5.915], [6.774, 3.344, 0.431], [10.909, 10.883, 0.896], [2.049, 9.701, 2.333], [4.889, 10.561, 12.606], [10.781, 3.292, 8.172], [3.708, 11.284, 1.401], [11.467, 10.05, 3.19], [12.967, 7.397, 9.602], [2.68, 10.699, 4.575], [10.368, 5.791, 8.096], [11.387, 4.29, 2.743], [9.412, 8.977, 5.903], [9.775, 10.952, 7.441], [10.525, 7.396, 1.034], [11.753, 8.979, 12.862], [3.117, 8.927, 10.052], [7.137, 8.716, 6.85], [10.53, 13.069, 3.949], [9.302, 2.872, 2.627], [12.599, 5.203, 10.775], [0.812, 0.497, 9.01], [4.378, 12.474, 9.727]], "Ga": [[4.794, 0.967, 13.307], [12.073, 1.063, 0.734], [7.382, 7.264, 12.519], [7.409, 5.042, 9.628], [2.882, 0.647, 5.911], [5.29, 2.223, 3.822]], "Se": [[9.781, 2.558, 10.266], [2.223, 8.923, 7.818], [8.368, 11.944, 3.686], [5.522, 7.926, 5.254], [8.129, 5.54, 7.351], [9.694, 1.12, 1.011], [12.941, 12.123, 0.87], [11.383, 5.684, 5.91], [2.404, 12.398, 7.822], [13.028, 3.81, 8.865], [7.978, 12.536, 7.271], [11.086, 5.086, 0.487], [5.032, 6.947, 11.996], [7.506, 6.649, 1.568], [2.548, 1.503, 10.382], [5.246, 0.81, 5.714], [12.151, 7.783, 2.759], [9.64, 1.831, 4.778], [8.924, 6.036, 11.185], [1.755, 2.704, 6.507], [1.13, 5.71, 4.26], [5.68, 10.481, 9.154], [1.203, 8.146, 11.282], [12.517, 2.068, 11.907], [7.505, 2.617, 9.706], [6.391, 1.234, 1.838], [3.175, 3.125, 3.174], [4.808, 3.137, 12.398], [6.008, 12.648, 12.008], [1.611, 12.8, 4.225], [3.684, 7.944, 2.316], [8.106, 9.571, 12.396]], "Te": [[13.154, 11.679, 10.285], [11.667, 12.28, 6.23], [1.535, 5.387, 0.666], [2.534, 0.213, 0.925], [13.195, 2.416, 2.64], [4.945, 5.958, 9.673], [6.71, 4.378, 4.234], [10.461, 11.941, 10.697]]}}, "structure_relaxed_by_dft": {"cubic_cell_side_angstrom": 13.325, "positions_angstrom": {"As": [[6.006, 9.29, 3.026], [1.626, 4.874, 11.649], [4.984, 11.566, 3.318], [1.417, 2.482, 12.321], [2.595, 4.224, 5.467], [2.88, 11.162, 10.877], [5.709, 5.243, 2.299], [1.36, 6.637, 8.061], [9.629, 8.307, 10.982], [6.413, 11.439, 6.442], [9.183, 9.705, 3.86], [13.293, 7.188, 6.047], [6.528, 3.429, 0.746], [10.724, 10.588, 0.475], [2.178, 9.6, 2.493], [4.71, 10.552, 12.508], [10.826, 3.301, 8.242], [3.553, 11.254, 1.301], [11.408, 10.098, 2.86], [13.154, 7.513, 9.796], [2.976, 10.762, 4.563], [10.531, 5.78, 8.188], [11.359, 3.692, 2.966], [9.705, 9.33, 6.292], [9.97, 11.584, 7.294], [10.677, 7.128, 1.073], [11.589, 8.57, 12.614], [3.424, 8.904, 9.838], [7.333, 9.162, 6.949], [10.816, 13.158, 3.81], [9.255, 2.642, 2.224], [12.66, 5.236, 10.793], [0.406, 0.549, 9.375], [4.191, 12.689, 9.415]], "Ga": [[4.718, 0.896, 0.078], [12.026, 0.668, 0.526], [7.17, 7.138, 12.862], [7.472, 5.194, 9.671], [2.51, 0.798, 5.982], [5.158, 2.46, 4.106]], "Se": [[9.882, 2.646, 10.374], [2.298, 8.839, 7.725], [8.631, 12.01, 3.838], [5.932, 8.243, 5.229], [8.263, 6.086, 7.578], [9.644, 0.815, 0.772], [12.842, 11.734, 0.409], [11.403, 5.675, 5.972], [2.178, 12.603, 7.921], [13.105, 3.85, 8.858], [8.029, 12.961, 7.363], [11.886, 5.032, 0.697], [4.921, 6.505, 12.367], [7.672, 6.569, 1.806], [2.389, 1.597, 10.292], [4.828, 1.152, 6.049], [12.18, 7.848, 2.787], [9.686, 1.845, 4.541], [8.94, 5.948, 11.559], [0.919, 2.575, 6.044], [1.29, 6.01, 4.435], [5.376, 10.791, 8.528], [1.652, 8.037, 11.302], [12.529, 1.78, 11.711], [7.65, 2.809, 9.648], [6.174, 1.388, 2.073], [3.139, 3.427, 3.271], [4.712, 3.075, 12.513], [6.03, 12.507, 12.351], [1.526, 12.668, 4.279], [3.98, 8.033, 2.406], [7.835, 9.339, 12.175]], "Te": [[13.075, 11.288, 9.984], [12.167, 12.338, 6.011], [1.059, 5.638, 0.757], [2.36, 0.158, 0.767], [13.184, 1.984, 2.488], [4.985, 5.898, 9.88], [6.811, 4.404, 4.515], [10.39, 11.586, 9.911]]}}, "run_times": ["a learned potential's quench at 0.5 K/ps in LAMMPS, 4 melts to a run, 4 runs (400 atoms): 4,724 to 5,536 s each on 4 vCPUs (AMD EPYC, Intel Xeon).", "a learned potential's quench of 6 small cells in LAMMPS (81 atoms): 201 s on 4 vCPUs (Intel Xeon).", "r²SCAN-D3 relaxation, 6 runs (79 to 81 atoms): 133 to 401 s each on 16 vCPUs (AMD EPYC, Intel Xeon).", "r²SCAN-D3 single point, 6 runs (79 to 81 atoms): 10 to 28 s each on 16 vCPUs (AMD EPYC, Intel Xeon).", "HSE06 single point, 6 runs (79 to 81 atoms): 30 to 56 s each on 16 vCPUs (AMD EPYC, Intel Xeon)."]}